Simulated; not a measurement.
{"formula": "Bi2F7", "space_group": "P2_1/m", "property": "Bader charges", "method": {"name": "r²SCAN+rVV10, with Bader's analysis of the density", "program": "our DFT code", "known_error": "In our tests on over 100 crystals, our DFT code's and VASP's mean charges of an element differed by 0.01 e in the median, and by about 0.3 e at most, in perchlorates, where our DFT code's match a calculation with all the electrons."}, "notes": ["Sites are numbered by element in the order of the structure's list, and are given only where an element's atoms differ by 0.05 e or more.", "A Bader charge is not an oxidation state: in a salt it's usually smaller, and in an alloy it also counts how the atoms share the space.", "Our own script averages the atoms' charges, and gives any maximum of the density on a bond between two like atoms of a non-metal or metalloid to those atoms.", "The values leave out spin–orbit coupling.", "The remaining notes are on the crystal's structure and ground state.", "The gap of a halide in r²SCAN+rVV10 is typically 25 to 35% too narrow, by our tests."], "caution": "The crystal's structure or ground state is in some doubt; see the notes after the results.", "values": {"mean_charges_e": {"Bi": 2.47, "F": -0.71}, "charges_of_unlike_sites_e": {"Bi1": 3.02, "Bi2": 2.28, "Bi3": 2.29, "F1": -0.74, "F2": -0.67, "F3": -0.66, "F4": -0.75, "F5": -0.75, "F6": -0.65, "F7": -0.72, "F8": -0.65, "F9": -0.75}, "mean_basin_volumes_Å3": {"Bi": 15.9, "F": 14.2}}, "structure": {"cell": {"a": 4.486, "b": 10.826, "c": 10.792, "beta": 92.42}, "sites": [["Bi", "2e", 0.1141, 0.25, 0.4745], ["Bi", "2e", 0.7021, 0.25, 0.0825], ["Bi", "4f", 0.3116, 0.5626, 0.2228], ["F", "2e", 0.4278, 0.25, 0.9161], ["F", "2e", 0.394, 0.25, 0.6257], ["F", "2e", 0.8393, 0.25, 0.3239], ["F", "2e", 0.9074, 0.25, 0.7786], ["F", "4f", 0.138, 0.0009, 0.7728], ["F", "4f", 0.123, 0.6165, 0.4466], ["F", "4f", 0.2029, 0.5795, 0.0298], ["F", "4f", 0.3542, 0.1152, 0.3992], ["F", "4f", 0.337, 0.131, 0.143]], "relaxed_in": "r²SCAN+rVV10", "starting_structure": "a guess, made by putting other elements into another crystal's structure, and relaxing or resizing it with learned potentials"}, "ground_state": {"method": "r²SCAN+rVV10", "program": "our DFT code", "energy_above_hull_meV_per_atom": 16, "magnetic_order": "none"}, "notes_on_the_results": {"notes": ["The remaining notes are on the crystal's structure and ground state.", "The crystal's relaxation moved far from the starting structure."]}, "run_times": {"this_property": ["Our DFT code, r²SCAN+rVV10 single point with Bader charges (36 atoms, 84 k-points): 28 s on 16 vCPUs (AMD EPYC)."]}}